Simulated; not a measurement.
{"formula": "Y5Pt6", "space_group": "Cmmm", "property": "Bader charges", "method": {"name": "r²SCAN, with Bader's analysis of the density", "program": "our DFT code", "known_error": "In our tests on over 100 crystals, our DFT code's and VASP's mean charges of an element differed by 0.01 e in the median, and by about 0.3 e at most, in perchlorates, where our DFT code's match a calculation with all the electrons."}, "notes": ["Sites are numbered by element in the order of the structure's list, and are given only where an element's atoms differ by 0.05 e or more.", "A Bader charge is not an oxidation state: in a salt it's usually smaller, and in an alloy it also counts how the atoms share the space.", "Our own script averages the atoms' charges, and gives any maximum of the density on a bond between two like atoms of a non-metal or metalloid to those atoms.", "Electrons between the atoms, as in an electride, count as an atom's unless the density has a maximum there.", "The values leave out spin–orbit coupling."], "values": {"mean_charges_e": {"Y": 1.79, "Pt": -1.49}, "charges_of_unlike_sites_e": {"Y1": 1.91, "Y2": 1.76, "Y3": 1.76, "Pt1": -1.72, "Pt2": -1.56, "Pt3": -1.19}, "mean_basin_volumes_Å3": {"Y": 15.0, "Pt": 27.6}}, "structure": {"cell": {"a": 4.242, "b": 29.514, "c": 3.849}, "sites": [["Y", "2a", 0, 0, 0], ["Y", "4i", 0, 0.3815, 0], ["Y", "4j", 0, 0.1978, 0.5], ["Pt", "4i", 0, 0.2815, 0], ["Pt", "4j", 0, 0.1001, 0.5], ["Pt", "4j", 0, 0.4566, 0.5]], "relaxed_in": "r²SCAN", "starting_structure": "a guess, made by putting other elements into a known structure and scaling its cell"}, "ground_state": {"method": "r²SCAN", "program": "our DFT code", "energy_above_hull_meV_per_atom": 48, "magnetic_order": "none"}, "run_times": {"this_property": ["Our DFT code, r²SCAN single point with Bader charges (11 atoms, 360 k-points): 55 s on 4 vCPUs (Intel Xeon)."]}}